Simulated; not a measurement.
{"series": "Adsorption of compounds of Al on hydroxylated tetragonal SrTiO₃(001), SrO-ended, with 3.3 OH that bridge two Sr and 3.3 lattice OH per nm²", "what_changes": "the ligands", "about": "These values are gathered from the members' own records, and the series may have further members that aren't given here. A pair of members is compared in the methods that have both. The methods disagree on it if two put it in opposite orders, each by more than any stated margin, and it's otherwise too close to tell if one is within that margin. Signs are counted likewise. A percentage is null where the mean size is within the margin. Agreement between methods doesn't show that they're right.", "quantities": [{"quantity": "adsorption energy, in eV", "methods_and_checks": ["Plane-wave PAW DFT, with one adsorbate in a periodic slab's cell. A learned potential proposed the poses, r²SCAN+rVV10 relaxed the best, and the other functionals took its lowest structure, which they relaxed again on metals and left as it was elsewhere, so another form may be lower in them. Each value is for the lowest structure found in which the adsorbate stays whole, counted from the clean slab and the free adsorbate, and is negative for binding. A member that reacted in every start, or in effect in its lowest structure, is missing. Reactions weren't searched for and no barrier was calculated, so a member with no remark on a lower product may be only metastable too. Members can also differ in their cell, as each one's coverage shows, and unlike surfaces in their slab's thickness and in how fully they're ended."], "members": [{"member": "AlCl3", "note": "0.8 per nm²; Al bonded to the surface's O at 1.76 Å; counted from a metastable form of the clean slab; counted from the monomer, though its vapour can be largely dimers; its class is unchecked against measurements", "r²SCAN+rVV10": -4.32, "rev-vdW-DF2": -3.8, "RPBE-D3": -3.54, "HSE06-D3": -4.51, "ωB97M-V": -4.39}, {"member": "AlMe2Cl", "note": "0.8 per nm²; Al bonded to the surface's O at 1.80 Å, with 1 Al–Cl bond much stretched; counted from a metastable form of the clean slab; counted from the monomer, though its vapour can be largely dimers; its class is unchecked against measurements; its own record has a doubt", "r²SCAN+rVV10": -3.21, "rev-vdW-DF2": -2.7, "RPBE-D3": -2.59, "HSE06-D3": -3.33, "ωB97M-V": -3.22}, {"member": "AlMe3", "note": "0.8 per nm²; Al bonded to the surface's O at 1.80 Å, with 1 Sr–O bond of the slab opened; counted from a metastable form of the clean slab; counted from the monomer, though its vapour can be largely dimers; its class is unchecked against measurements", "r²SCAN+rVV10": -2.63, "rev-vdW-DF2": -2.21, "RPBE-D3": -2.17, "HSE06-D3": -2.74, "ωB97M-V": -2.59}], "agreement": {"margin": 0.05, "all methods": {"on_each_member's_sign": {"agree": 3, "disagree": 0}, "on_each_pair's_order": {"agree": 3, "disagree": 0}}, "rev-vdW-DF2 against r²SCAN+rVV10": {"on_each_member's_sign": {"agree": 3, "disagree": 0}, "on_each_pair's_order": {"agree": 3, "disagree": 0}, "mean_difference": 0.483, "mean_absolute_difference_as_percent_of_the_mean_size": 14.3, "mean_absolute_difference_in_changes_between_members_as_percent_of_their_mean_size": 5.9}, "RPBE-D3 against r²SCAN+rVV10": {"on_each_member's_sign": {"agree": 3, "disagree": 0}, "on_each_pair's_order": {"agree": 3, "disagree": 0}, "mean_difference": 0.62, "mean_absolute_difference_as_percent_of_the_mean_size": 18.3, "mean_absolute_difference_in_changes_between_members_as_percent_of_their_mean_size": 18.9}, "HSE06-D3 against r²SCAN+rVV10": {"on_each_member's_sign": {"agree": 3, "disagree": 0}, "on_each_pair's_order": {"agree": 3, "disagree": 0}, "mean_difference": -0.14, "mean_absolute_difference_as_percent_of_the_mean_size": 4.1, "mean_absolute_difference_in_changes_between_members_as_percent_of_their_mean_size": 4.7}, "ωB97M-V against r²SCAN+rVV10": {"on_each_member's_sign": {"agree": 3, "disagree": 0}, "on_each_pair's_order": {"agree": 3, "disagree": 0}, "mean_difference": -0.0133, "mean_absolute_difference_as_percent_of_the_mean_size": 1.2, "mean_absolute_difference_in_changes_between_members_as_percent_of_their_mean_size": 6.5}}}]}